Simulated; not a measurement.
{"material": "Fm-3m Cs₂TeBr₆(111) on Pnma SnS(100)", "family": "junctions of semiconductors and insulators", "design": {"substrate": "SnS", "film": "Cs2TeBr6", "fit": 1}, "method": "One abrupt interface between two stoichiometric slabs in vacuum, at 0 K, with the film strained to the substrate. Indices are on the axes of each space group's standard setting. Each crystal was relaxed beforehand in r²SCAN+rVV10 in VASP. The learned potential PET-MAD ranked its faces and endings, and with D3 chose the arrangement, and but for magnetic metals and some other magnets set the film's thinning and inner displacements and each slab's far face, which DFT holds as they are. r²SCAN+rVV10 in our DFT code (PAW, 480 eV, dipole correction) relaxed up to 6 Å on each side of the interface, and the same atoms of each slab alone, for up to three pairs of endings. The values are those of the pair with the highest work of separation less the cost of its two cuts, which is the potential's less what the bare slabs gain in DFT. Band edges are those of the unstrained bulk crystals in HSE06, plus any spin–orbit shift, lined up by the atoms' potentials in each slab's middle, and followed to the interface along any field there. The spin–orbit shifts of SnS and Cs₂TeBr₆ are from r²SCAN in VASP.", "check_against_measurements": {"summary": "The valence offsets were compared with published measurements on 103 pairs, whatever face was measured, and the conduction offsets on 40, many of them derived from measured gaps. They were 0.91 and 0.93 eV off (root mean square). Half of the valence offsets were within 0.38 eV, but 19 missed by over 1 eV, and the worst by 3.9 eV. Sorted afterwards, those with a face that is said to be made neutral by a partly filled plane, or with a warning of a field, did no better than predicting no change, and those with a gap of over 6 eV were about 1.2 eV off. The work and the dipole are unchecked. About a fifth of the library was added after this comparison: most of its magnets, ordered alloys and semimetals, every crystal of over 24 atoms, and those with Pr, Nd or a noble gas.", "properties": {"valence offset": {"bar": "missed, with a mean error in a change of 0.92 eV, against a bar of 0.35 and 1.76 for predicting no change", "least_change_taken_as_resolved": "0.95 eV"}, "conduction offset": {"bar": "missed, with a mean error in a change of 0.70 eV, against a bar of 0.35 and 1.42 for predicting no change", "least_change_taken_as_resolved": "0.95 eV"}}}, "known_limit": "Our DFT code often warns that a k-mesh, which is shifted off Γ, lacks the crystal's symmetry. For 107 bulk crystals with that warning, the HSE06 gaps were within 0.1 eV of VASP's. Its effect on the slabs is untested.", "warnings": ["Nothing tests how far the two crystals would react in time, or whether this interface could be grown. Other faces, endings or oxygen contents can give very different values."], "caution": "Some of these results are doubtful; see the notes after them.", "substrate": {"formula": "SnS", "space_group": "Pnma", "lattice_lengths_A": [11.164, 3.962, 4.426], "face": "(100)", "cells_in_the_ending": 1, "outer_planes_before_relaxing": "Sn, S at 0.3 Å, S at 2.6 Å, Sn at 2.9 Å", "on_the_relaxed_bare_face": "each element's outermost atom lies at a depth of 0.0 Å for Sn and 0.4 Å for S", "hse06_gap_eV": 1.13, "r2scan_rvv10_gap_without_spin_orbit_coupling_eV": 1.05, "spin_orbit_coupling_included": true, "bare_ionisation_energy_eV": 4.7, "bare_electron_affinity_eV": 3.57}, "film": {"formula": "Cs2TeBr6", "space_group": "Fm-3m", "lattice_lengths_A": [10.878, 10.878, 10.878], "face": "(111)", "cells_in_the_ending": 1, "outer_planes_before_relaxing": "CsBr₃, Te at 1.6 Å", "on_the_relaxed_bare_face": "each element's outermost atom lies at a depth of 0.0 Å for Br, 0.2 Å for Cs and 1.5 Å for Te", "note": "The lattice lengths are the unstrained crystal's, and the bare levels the strained film's.", "hse06_gap_eV": 2.44, "r2scan_rvv10_gap_without_spin_orbit_coupling_eV": 2.11, "spin_orbit_coupling_included": true, "bare_ionisation_energy_eV": 6.26, "bare_electron_affinity_eV": 3.82}, "fit": "2 cells of Cs₂TeBr₆(111) on 6 of SnS(100), with [10-1] along [010], in 105.2 Å² and 150 atoms; the film is strained by +3.0% and −0.3% in the plane and −0.6% along its normal", "values": {"valence_offset_eV": -1.73, "conduction_offset_eV": -0.43, "work_of_separation_J_per_m2": 0.25, "shortest_distance_across_A": 3.49, "interface_dipole_eV": -0.18, "alignment": "staggered (type II), with the lower conduction edge in Cs₂TeBr₆ and the higher valence edge in SnS"}, "standard_errors": {}, "definitions": {"valence_offset_eV": "The film's valence edge less the substrate's.", "conduction_offset_eV": "The film's conduction edge less the substrate's.", "work_of_separation_J_per_m2": "The energy to part the interface into two relaxed slabs, with the film still strained.", "shortest_distance_across_A": "The shortest distance between an atom of the substrate and one of the film.", "interface_dipole_eV": "How far joining raises the film's levels against the substrate's, from where a common vacuum level puts them."}, "search": ["the learned potential PET-MAD, with D3's dispersion, relaxed 32 placings, and has a work of separation of 0.23 J/m² for this one", "SnS ends, before relaxing and in one cell of its face, in Sn, S at 0.3 Å, S at 2.6 Å, Sn at 2.9 Å", "Cs₂TeBr₆ ends, before relaxing and in one cell of its face, in CsBr₃, Te at 1.6 Å"], "other_endings": [], "bonding": "shortest distance across 3.49 Å (Br–Sn, the film's atom first); contacts within 1.17 times their covalent radii and 0.7 Å of both atoms' shortest: Cs–S 1.9 per nm² at 3.86–3.97 Å, Cs–Sn 3.8 per nm² at 4.03–4.30 Å", "structure": {"cell_A": [[7.924, 0.0, 0.0], [0.0, 13.278, 0.0], [0.0, 0.0, 51.84]], "symbols": "Sn S S Sn Sn S S Sn Sn S S Sn Sn S S Sn Sn S S Sn Sn S S Sn Sn S S Sn Sn S S Sn Sn S S Sn Sn S S Sn Sn S S Sn Sn S S Sn Sn S S Sn Sn S S Sn Sn S S Sn Sn S S Sn Sn S S Sn Sn S S Sn Sn S S Sn Sn S S Sn Sn S S Sn Sn S S Sn Sn S S Sn Sn S S Sn Cs Br Br Br Te Br Br Br Cs Cs Br Br Br Te Br Br Br Cs Cs Br Br Br Te Br Br Br Cs Cs Br Br Br Te Br Br Br Cs Cs Br Br Br Te Br Br Br Cs Cs Br Br Br Te Br Br Br Cs", "substrate_atoms": 96, "positions_from_the_learned_potential_A": [[2.97, 3.97, 6.56], [0.99, 2.23, 6.92], [2.96, 4.43, 9.12], [0.98, 1.74, 9.47], [2.97, 2.77, 12.17], [0.99, 0.07, 12.51], [2.97, 2.28, 14.76], [0.99, 0.56, 15.11], [2.97, 3.87, 17.75], [0.99, 2.14, 18.1], [2.97, 4.36, 20.34], [0.99, 1.66, 20.69], [2.97, 2.73, 23.4], [0.99, 0.02, 23.63], [2.98, 2.23, 25.93], [1.01, 0.44, 26.23], [2.97, 8.39, 6.56], [0.99, 6.66, 6.92], [2.96, 8.86, 9.12], [0.98, 6.16, 9.47], [2.97, 7.2, 12.17], [0.99, 4.5, 12.51], [2.97, 6.71, 14.76], [0.99, 4.98, 15.11], [2.97, 8.3, 17.75], [0.99, 6.57, 18.1], [2.97, 8.78, 20.34], [0.99, 6.08, 20.69], [2.97, 7.11, 23.4], [0.99, 4.47, 23.73], [2.96, 6.67, 25.96], [0.99, 4.93, 26.33], [2.97, 12.82, 6.56], [0.99, 11.09, 6.92], [2.96, 0.01, 9.12], [0.98, 10.59, 9.47], [2.97, 11.62, 12.17], [0.99, 8.92, 12.51], [2.97, 11.13, 14.76], [0.99, 9.41, 15.11], [2.97, 12.72, 17.75], [0.99, 11.0, 18.1], [2.97, 13.21, 20.34], [0.99, 10.51, 20.69], [2.97, 11.57, 23.36], [0.99, 8.85, 23.71], [2.97, 11.08, 25.93], [0.95, 9.34, 26.26], [6.93, 3.97, 6.56], [4.95, 2.23, 6.92], [6.93, 4.43, 9.12], [4.94, 1.74, 9.47], [6.93, 2.77, 12.17], [4.95, 0.07, 12.51], [6.93, 2.28, 14.76], [4.95, 0.56, 15.11], [6.93, 3.87, 17.75], [4.95, 2.14, 18.1], [6.93, 4.36, 20.34], [4.95, 1.66, 20.69], [6.94, 2.73, 23.43], [4.95, 0.02, 23.63], [6.94, 2.21, 25.99], [4.94, 0.43, 26.23], [6.93, 8.39, 6.56], [4.95, 6.66, 6.92], [6.93, 8.86, 9.12], [4.94, 6.16, 9.47], [6.93, 7.2, 12.17], [4.95, 4.5, 12.51], [6.93, 6.71, 14.76], [4.95, 4.98, 15.11], [6.93, 8.3, 17.75], [4.95, 6.57, 18.1], [6.93, 8.78, 20.34], [4.95, 6.08, 20.69], [6.93, 7.11, 23.4], [4.95, 4.46, 23.74], [6.92, 6.68, 25.96], [4.92, 4.94, 26.32], [6.93, 12.82, 6.56], [4.95, 11.09, 6.92], [6.93, 0.01, 9.12], [4.94, 10.59, 9.47], [6.93, 11.62, 12.17], [4.95, 8.92, 12.51], [6.93, 11.13, 14.76], [4.95, 9.41, 15.11], [6.93, 12.72, 17.75], [4.95, 11.0, 18.1], [6.93, 13.21, 20.34], [4.95, 10.51, 20.69], [6.93, 11.57, 23.33], [4.95, 8.85, 23.71], [6.93, 11.1, 25.88], [4.98, 9.33, 26.27], [2.71, 5.48, 45.09], [4.72, 2.18, 45.28], [6.68, 5.53, 45.28], [0.7, 2.17, 45.27], [6.67, 3.29, 43.76], [0.66, 4.39, 42.16], [6.67, 1.1, 42.14], [4.76, 4.4, 42.16], [2.72, 1.11, 42.13], [6.67, 3.32, 38.99], [0.77, 0.02, 39.0], [2.72, 3.33, 39.01], [4.65, 0.02, 39.0], [2.71, 1.12, 37.44], [4.65, 2.21, 35.89], [2.71, 12.18, 35.87], [0.77, 2.22, 35.89], [2.71, 5.55, 35.9], [2.71, 1.16, 32.83], [0.83, 4.48, 32.63], [6.69, 1.13, 32.79], [4.65, 4.47, 32.66], [2.76, 5.59, 31.06], [0.72, 0.11, 29.7], [2.77, 3.37, 29.51], [4.68, 0.09, 29.75], [6.72, 3.37, 29.71], [6.67, 12.12, 45.09], [0.76, 8.81, 45.28], [2.72, 12.16, 45.28], [4.67, 8.81, 45.27], [2.71, 9.93, 43.76], [4.62, 11.03, 42.16], [2.7, 7.74, 42.14], [0.79, 11.04, 42.16], [6.68, 7.75, 42.13], [2.71, 9.96, 38.99], [4.73, 6.66, 39.0], [6.68, 9.97, 39.01], [0.69, 6.65, 39.0], [6.67, 7.75, 37.44], [0.69, 8.85, 35.89], [6.67, 5.55, 35.87], [4.73, 8.86, 35.89], [6.67, 12.19, 35.9], [6.71, 7.75, 32.78], [4.79, 11.09, 32.77], [2.74, 7.77, 32.69], [0.69, 11.11, 32.74], [6.69, 12.22, 31.2], [4.75, 6.73, 29.57], [6.7, 10.01, 29.6], [0.81, 6.73, 29.52], [2.75, 10.06, 29.8]], "relaxed_positions_A": [[2.97, 3.97, 6.56], [0.99, 2.23, 6.92], [2.96, 4.43, 9.12], [0.98, 1.74, 9.47], [2.97, 2.77, 12.17], [0.99, 0.07, 12.51], [2.97, 2.28, 14.76], [0.99, 0.56, 15.11], [2.97, 3.87, 17.75], [0.99, 2.14, 18.1], [2.97, 4.36, 20.34], [0.99, 1.66, 20.69], [2.97, 2.75, 23.37], [0.99, 0.04, 23.65], [2.98, 2.26, 25.92], [1.03, 0.47, 26.23], [2.97, 8.39, 6.56], [0.99, 6.66, 6.92], [2.96, 8.86, 9.12], [0.98, 6.16, 9.47], [2.97, 7.2, 12.17], [0.99, 4.5, 12.51], [2.97, 6.71, 14.76], [0.99, 4.98, 15.11], [2.97, 8.3, 17.75], [0.99, 6.57, 18.1], [2.97, 8.78, 20.34], [0.99, 6.08, 20.69], [2.97, 7.13, 23.38], [0.98, 4.48, 23.74], [2.96, 6.67, 25.96], [0.99, 4.94, 26.31], [2.97, 12.82, 6.56], [0.99, 11.09, 6.92], [2.96, 0.01, 9.12], [0.98, 10.59, 9.47], [2.97, 11.62, 12.17], [0.99, 8.92, 12.51], [2.97, 11.13, 14.76], [0.99, 9.41, 15.11], [2.97, 12.72, 17.75], [0.99, 11.0, 18.1], [2.97, 13.21, 20.34], [0.99, 10.51, 20.69], [2.97, 11.57, 23.36], [0.99, 8.87, 23.72], [2.96, 11.09, 25.95], [0.94, 9.35, 26.25], [6.93, 3.97, 6.56], [4.95, 2.23, 6.92], [6.93, 4.43, 9.12], [4.94, 1.74, 9.47], [6.93, 2.77, 12.17], [4.95, 0.07, 12.51], [6.93, 2.28, 14.76], [4.95, 0.56, 15.11], [6.93, 3.87, 17.75], [4.95, 2.14, 18.1], [6.93, 4.36, 20.34], [4.95, 1.66, 20.69], [6.93, 2.74, 23.41], [4.95, 0.04, 23.64], [6.94, 2.21, 25.98], [4.94, 0.46, 26.22], [6.93, 8.39, 6.56], [4.95, 6.66, 6.92], [6.93, 8.86, 9.12], [4.94, 6.16, 9.47], [6.93, 7.2, 12.17], [4.95, 4.5, 12.51], [6.93, 6.71, 14.76], [4.95, 4.98, 15.11], [6.93, 8.3, 17.75], [4.95, 6.57, 18.1], [6.93, 8.78, 20.34], [4.95, 6.08, 20.69], [6.92, 7.13, 23.38], [4.95, 4.48, 23.75], [6.92, 6.71, 25.95], [4.93, 4.96, 26.31], [6.93, 12.82, 6.56], [4.95, 11.09, 6.92], [6.93, 0.01, 9.12], [4.94, 10.59, 9.47], [6.93, 11.62, 12.17], [4.95, 8.92, 12.51], [6.93, 11.13, 14.76], [4.95, 9.41, 15.11], [6.93, 12.72, 17.75], [4.95, 11.0, 18.1], [6.93, 13.21, 20.34], [4.95, 10.51, 20.69], [6.93, 11.58, 23.32], [4.94, 8.87, 23.72], [6.93, 11.11, 25.89], [4.98, 9.35, 26.27], [2.73, 5.48, 45.03], [4.74, 2.17, 45.22], [6.71, 5.52, 45.22], [0.73, 2.17, 45.21], [6.7, 3.29, 43.7], [0.69, 4.39, 42.1], [6.69, 1.1, 42.08], [4.78, 4.4, 42.1], [2.74, 1.11, 42.07], [6.69, 3.32, 38.93], [0.79, 0.02, 38.95], [2.74, 3.33, 38.96], [4.68, 0.01, 38.94], [2.73, 1.11, 37.39], [4.68, 2.21, 35.83], [2.73, 12.18, 35.82], [0.79, 2.22, 35.83], [2.74, 5.55, 35.84], [2.73, 1.16, 32.73], [0.82, 4.47, 32.62], [6.7, 1.15, 32.79], [4.67, 4.47, 32.64], [2.76, 5.59, 31.05], [0.71, 0.09, 29.68], [2.77, 3.38, 29.48], [4.69, 0.09, 29.74], [6.72, 3.37, 29.66], [6.7, 12.12, 45.03], [0.78, 8.81, 45.22], [2.74, 12.16, 45.22], [4.69, 8.81, 45.21], [2.73, 9.93, 43.7], [4.65, 11.03, 42.1], [2.73, 7.74, 42.08], [0.82, 11.04, 42.1], [6.7, 7.75, 42.07], [2.73, 9.95, 38.93], [4.75, 6.66, 38.95], [6.7, 9.96, 38.96], [0.72, 6.65, 38.94], [6.7, 7.75, 37.39], [0.72, 8.84, 35.83], [6.69, 5.54, 35.82], [4.76, 8.85, 35.83], [6.7, 12.19, 35.84], [6.71, 7.75, 32.69], [4.77, 11.09, 32.77], [2.74, 7.77, 32.7], [0.71, 11.11, 32.75], [6.69, 12.22, 31.21], [4.73, 6.74, 29.56], [6.7, 10.02, 29.6], [0.81, 6.74, 29.52], [2.76, 10.07, 29.78]], "largest_force_eV_per_A": 0.026}, "notes_on_the_results": {"warnings": ["The comparison with measurements had no search of the whole zone, and took every spin–orbit shift from r²SCAN, so it doesn't test how the edges of SnS are found here."]}, "run_times": ["structure search with the learned potential PET-MAD and D3 (150 atoms): 165 s on 16 vCPUs (Intel Xeon).", "r²SCAN+rVV10 potentials and edges of a bulk crystal in our DFT code, 2 runs (8 to 9 atoms): 5 to 8 s each on 16 vCPUs (AMD EPYC, Intel Xeon).", "HSE06 band edges of a bulk crystal in our DFT code, 2 runs (8 to 9 atoms): 14 to 20 s each on 16 vCPUs (AMD EPYC, Intel Xeon).", "r²SCAN+rVV10 relaxation of a slab in our DFT code, 3 runs (54 to 150 atoms): 22 to 600 s each on 16 vCPUs (AMD EPYC, Intel Xeon).", "r²SCAN+rVV10 single point of a slab in our DFT code, 3 runs (54 to 150 atoms): 57 to 151 s each on 16 vCPUs (AMD EPYC, Intel Xeon).", "HSE06 band edges of SnS, at listed points and over the zone, in our DFT code (8 atoms): 13 s on 16 vCPUs (AMD EPYC).", "HSE06 band edges of Cs₂TeBr₆, at listed points and over the zone, in our DFT code (9 atoms): 22 s on 16 vCPUs (Intel Xeon)."]}